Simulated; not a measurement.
{"property": "nucleation of a metal on a surface: a small cluster, flat against heaped", "metal": "Au", "atoms": 3, "substrate": "monolayer WS₂", "series": ["Au clusters on monolayer WS₂, by the number of atoms", "Clusters of 3 atoms on monolayer WS₂, by the metal", "Clusters of 3 Au atoms, by the substrate"], "slab": "It's one free-standing layer. Its cell has 48 atoms.", "method": "Plane-wave PAW DFT in our DFT code, with a dipole correction, a 2×2 k-mesh and 0.03 eV of Gaussian smearing, from which the energies are extrapolated to none. r²SCAN+rVV10 (cutoff 450 eV) chose the structures. PBEsol (420 eV) and rev-vdW-DF2 (420 eV) relaxed those again wherever they give a value, with no wider search. Each of these has its own lattice constant. In our DFT code each final energy had a search for lower electronic states with collinear spins, which doesn't try every magnetic order. There is no spin–orbit, zero-point or thermal term, and no vibrations were calculated. The free atom is in each method's lowest state, which needn't be the real atom's.", "search": "The learned potentials PET-MAD-S v1.6.0 and PET-OMat-S v1.0.0 (with D3) and a third one relaxed 402 random, grown and altered starts, and any that split or came within 4.3 Å of its periodic image was dropped. r²SCAN+rVV10 at 450 eV on a 1×1 k-mesh shifted off Γ began to relax 10 of their low structures, and went on with 5, of which 2 had the full settings. A potential also chose some of the relaxations' steps, but every structure here ends on DFT's own forces (at most 0.06 eV/Å, or 0.08 in the other relaxed methods).", "definitions": "A cluster is heaped if an atom sits on top of others, or stands over 1.2 Å above one and clearly further from the slab, so an upright one counts. Any other is called flat, and can be tilted, puckered or even three-dimensional. Either may be a saddle. One under which a bond of the slab has parted counts apart, as reacted. Reactions, alloying and defects weren't searched for. But for their difference, the energies are of the lower of flat and heaped, and a positive binding is a gain.", "known_errors": "This method missed our own marks against measurements. In r²SCAN+rVV10, dimers' binding on metals had a median error of 47% (0.09 eV; always guessing the measured median gives 34%), too strong in 6 of 14, with the right sign in 10 of 11 changes over 0.1 eV. Lone atoms' binding, nearly all on metals, had a median error of 26% (0.53 eV; always guessing the measured median gives 15%), too strong in 21 of 26, with the right sign in 48 of 62 changes over 0.1 eV. Whether the flat cluster of six is the lower gave the observed wetting in 50 of 59 pairs, and wrongly said 'wets' in 9 and 'does not wet' in 0, while guessing that metals alone are wetted gets 50. No nitride, silica or passivated face was among these. A search of twice the effort from another seed, on 25 random pairs of this sort, ended over 0.1 eV lower for 8 of 129 structures and as much higher for 1 (by at most 1.2 eV, or 11% of that one's binding against free atoms). It found 6 forms that the first hadn't, and missed 3. With a denser mesh (and a metal one layer thicker) or a wider sheet, the binding per atom of 12 clusters of four against free atoms moved by at most 0.09 eV (2%). Heaped less flat moved by at most 0.11 eV (10% of its mean size), but for one case whose new search missed the lowest heap, by 2.0 eV.", "energies_eV": {"binding per atom, against lone adatoms": {"r²SCAN+rVV10": 1.06, "PBEsol": 1.13, "rev-vdW-DF2": 1.0}, "binding of the last atom, against a lone adatom": {"r²SCAN+rVV10": 1.15, "PBEsol": 1.21, "rev-vdW-DF2": 1.0}, "energy per atom over the bulk metal": {"r²SCAN+rVV10": 1.8, "PBEsol": 1.7, "rev-vdW-DF2": 1.55}, "binding per atom, against free atoms": {"r²SCAN+rVV10": 2.02, "PBEsol": 2.03, "rev-vdW-DF2": 1.82}}, "agreement_on_the_sign": {"binding per atom, against lone adatoms": "all 3 methods agree"}, "forms_not_found": {"flat": "Of the flat structures that r²SCAN+rVV10 followed, 2 became heaped."}, "structures_in_r²SCAN+rVV10": {"surface_cell_ang": [[12.68, 0.0], [6.34, 10.98]], "heaped": {"shape": "planar", "raised_atoms": 1, "distances_between_neighbours_ang": [2.58, 2.58, 2.82], "each_atom's_nearest_in_the_slab_ang": ["S 4.75", "S 2.32", "S 2.32"], "heights_over_the_clean_slab's_highest_atom_but_H_ang": [4.45, 2.29, 2.29], "largest_move_of_a_slab_atom_but_H_ang": 0.03, "bader_charge_e": -0.01, "atoms'_Hirshfeld_moments_muB": [0.1, 0.2, 0.2], "moment_of_the_cell_muB": 1.0, "highest_filled_and_lowest_empty_level_on_the_mesh_from_the_vacuum_eV": [-4.35, -4.1], "binding_within_the_cluster_lifted_off_and_frozen_eV": 3.98, "binding_of_that_frozen_cluster_to_the_slab_eV": 2.09, "distance_to_its_periodic_image_ang": 9.9, "atoms_from_its_middle_ang": ["Au 0.00 0.02 1.44", "Au -1.41 -0.01 -0.72", "Au 1.41 -0.01 -0.72"], "nearest_slab_atoms_ang": ["S 1.61 -0.09 -3.03", "S -1.61 -0.09 -3.03"]}}, "lone_adatom": {"binding_against_the_free_atom_eV": {"r²SCAN+rVV10": 0.96, "PBEsol": 0.91, "rev-vdW-DF2": 0.83}, "in_r²SCAN+rVV10": {"each_atom's_nearest_in_the_slab_ang": ["S 2.32"], "heights_over_the_clean_slab's_highest_atom_but_H_ang": [2.29], "largest_move_of_a_slab_atom_but_H_ang": 0.03, "bader_charge_e": -0.08, "atoms'_Hirshfeld_moments_muB": [0.7], "moment_of_the_cell_muB": 1.0, "highest_filled_and_lowest_empty_level_on_the_mesh_from_the_vacuum_eV": [-5.26, -4.42]}}, "free_atom's_unpaired_electrons": {"r²SCAN+rVV10": 1.0, "PBEsol": 1.0, "rev-vdW-DF2": 1.0, "HSE06+D3(BJ)": 1.0, "r²SCAN+rVV10 in VASP": 1.0}, "bulk_metal_cohesive_energy_eV": {"r²SCAN+rVV10": 3.82, "PBEsol": 3.73, "rev-vdW-DF2": 3.37}, "clean_slab_in_r²SCAN+rVV10": {"band_edges_from_the_vacuum_on_a_3x3_mesh_through_Gamma_eV": [-5.95, -3.98]}, "other_runs": "Those of the lone adatom, the clean slab and the other references are in this pair's record of two atoms, and each smaller cluster's in its own.", "run_times": ["relaxations with a learned potential, and not DFT, 3 runs (51 atoms): 1 to 11 s each on one shared H100.", "search for a cluster's structures on the learned potential PET-MAD-S v1.6.0 (51 atoms): 180 s on 8 vCPUs (Intel Xeon).", "search for a cluster's structures on the learned potential PET-OMat-S v1.0.0 (51 atoms): 153 s on 8 vCPUs (Intel Xeon).", "r²SCAN+rVV10 points of a first look at a cluster (first steps chosen on PET-MAD-S v1.6.0, corrected to them), in our DFT code, 3 runs (51 atoms): 75 to 332 s each on 8 vCPUs (AMD EPYC, Intel Xeon).", "r²SCAN+rVV10 points of a first look at a cluster (first steps chosen on PET-OMat-S v1.0.0, corrected to them), in our DFT code, 3 runs (51 atoms): 63 to 283 s each on 8 vCPUs (AMD EPYC, Intel Xeon).", "r²SCAN+rVV10 points of a first look at a cluster, in our DFT code, 4 runs (51 atoms): 56 to 297 s each on 8 vCPUs (AMD EPYC, Intel Xeon).", "r²SCAN+rVV10 points that relax a cluster (first steps chosen on PET-MAD-S v1.6.0, corrected to them), in our DFT code, 2 runs (51 atoms): 151 to 293 s each on 8 vCPUs (AMD EPYC, Intel Xeon).", "r²SCAN+rVV10 points that relax a cluster, in our DFT code (51 atoms): 205 s on 8 vCPUs (AMD EPYC).", "r²SCAN+rVV10 points that relax a cluster, with the search for lower states (first steps chosen on PET-OMat-S v1.0.0, corrected to them), in our DFT code (51 atoms): 302 s on 16 vCPUs (AMD EPYC).", "r²SCAN+rVV10 points that relax a cluster, with the search for lower states (first steps chosen on PET-MAD-S v1.6.0, corrected to them), in our DFT code (51 atoms): 1,960 s on 16 vCPUs (Intel Xeon).", "PBEsol points that relax a cluster, with the search for lower states (first steps chosen on PET-OMat-S v1.0.0, corrected to them), in our DFT code (51 atoms): 319 s on 16 vCPUs (Intel Xeon).", "rev-vdW-DF2 points that relax a cluster, with the search for lower states (first steps chosen on PET-OMat-S v1.0.0, corrected to them), in our DFT code (51 atoms): 187 s on 16 vCPUs (AMD EPYC).", "r²SCAN+rVV10 single points of a cluster lifted off its slab, with the search for lower states, in our DFT code (3 atoms): 58 s on 8 vCPUs (Intel Xeon)."]}